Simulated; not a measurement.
{"material": "amorphous Si₄₇Y₂₅Al₁₈Ti₁₀ oxynitride with 36% N", "family": "silicate, aluminate and oxynitride glasses", "design": {"Al": 18, "Mg": 0, "Sr": 0, "La": 0, "Y": 25, "Sc": 0, "Ta": 0, "Ti": 10, "nitrogen": 36}, "nominal_atomic_percent": {"Si": 18.7, "Y": 9.95, "Al": 7.16, "Ti": 3.98, "O": 38.53, "N": 21.67}, "method": "One small cell of this glass, which a learned potential quenched from the melt. r²SCAN in the DFT code relaxed the atoms without spin, in a cell whose volume the potential had set, and HSE06 was run on the result. A gap lies between a cell's highest filled and lowest empty levels at Γ, so tail and defect states count. The formation energy is from the elements' crystals and O₂ and N₂ molecules, with no correction. The quench is many orders of magnitude faster than any real melt's, and the glass has no hydrogen or pores, so a deposited film may be denser or lighter. This composition may crystallise, unmix or lose nitrogen when it is really melted.", "check_against_measurements": "None of these values has been checked against measurements.", "atoms_in_the_cell": {"Al": 6, "N": 18, "O": 32, "Si": 16, "Ti": 3, "Y": 8}, "shows_crystalline_order": false, "formation_energy_ev_per_atom": -2.495, "r2scan_gap_ev": 2.641, "hse06_gap_ev": 3.681, "relaxation": {"converged": true, "steps": 8, "energy_change_ev": -0.127, "largest_force_left_ev_per_angstrom": 0.039}, "structure_from_the_learned_potential": {"cubic_cell_side_angstrom": 10.157, "positions_angstrom": {"Al": [[0.943, 7.404, 6.417], [1.937, 9.127, 3.876], [1.14, 0.871, 8.865], [9.642, 0.187, 2.505], [7.54, 9.796, 4.255], [1.352, 8.32, 0.794]], "N": [[2.88, 2.364, 2.244], [5.294, 7.587, 1.919], [7.759, 5.862, 6.699], [5.215, 7.156, 6.443], [8.484, 6.121, 2.444], [0.953, 5.404, 2.96], [6.518, 5.782, 4.211], [2.109, 4.849, 8.97], [4.003, 2.058, 5.733], [8.821, 0.956, 4.034], [3.623, 8.292, 4.265], [0.027, 4.361, 0.755], [6.659, 3.518, 9.37], [5.453, 4.39, 6.458], [9.853, 7.397, 7.792], [2.874, 7.345, 0.359], [4.763, 5.845, 9.708], [6.763, 2.345, 5.28]], "O": [[8.523, 8.763, 3.134], [9.499, 4.711, 8.31], [7.994, 3.498, 3.108], [9.873, 0.127, 7.707], [0.025, 7.161, 0.853], [0.694, 8.593, 5.113], [0.677, 9.326, 9.628], [4.628, 3.557, 3.861], [9.242, 2.92, 5.688], [7.57, 6.098, 9.492], [2.65, 7.559, 6.798], [3.029, 4.765, 1.453], [7.67, 8.868, 5.742], [1.994, 0.655, 4.42], [2.907, 5.408, 5.027], [1.012, 9.261, 2.331], [0.189, 1.97, 2.059], [2.475, 0.887, 10.01], [1.454, 3.376, 4.375], [3.702, 9.787, 2.165], [2.093, 1.005, 7.328], [6.945, 1.18, 8.308], [0.305, 2.479, 9.15], [4.281, 9.678, 6.755], [4.457, 1.807, 8.301], [5.44, 1.508, 0.527], [5.435, 8.57, 9.56], [0.435, 5.885, 5.576], [8.56, 0.268, 1.101], [6.307, 4.882, 1.552], [8.137, 8.773, 9.131], [5.945, 9.723, 3.578]], "Si": [[3.029, 5.601, 0.065], [6.23, 5.852, 5.925], [8.659, 6.146, 8.093], [4.605, 7.539, 0.314], [8.199, 2.476, 4.458], [5.837, 2.004, 9.183], [6.306, 5.051, 10.019], [3.966, 8.177, 5.966], [4.743, 8.826, 2.994], [7.307, 5.038, 2.889], [1.392, 5.057, 4.531], [0.582, 4.144, 9.287], [5.284, 3.113, 5.308], [3.696, 1.084, 7.048], [9.982, 5.803, 1.743], [9.63, 8.901, 8.559]], "Ti": [[2.956, 2.235, 4.13], [1.299, 3.477, 2.148], [3.673, 1.133, 1.098]], "Y": [[7.713, 8.192, 1.122], [6.502, 9.148, 7.672], [3.625, 5.479, 7.27], [8.641, 2.372, 0.702], [4.288, 5.667, 3.154], [7.62, 3.41, 7.183], [8.682, 7.099, 4.67], [0.269, 0.951, 5.766]]}}, "structure_relaxed_by_dft": {"cubic_cell_side_angstrom": 10.157, "positions_angstrom": {"Al": [[0.946, 7.409, 6.431], [1.939, 9.146, 3.892], [1.142, 0.87, 8.873], [9.641, 0.196, 2.513], [7.513, 9.807, 4.253], [1.356, 8.309, 0.81]], "N": [[2.868, 2.353, 2.238], [5.289, 7.607, 1.92], [7.767, 5.874, 6.693], [5.207, 7.136, 6.432], [8.484, 6.126, 2.44], [0.931, 5.38, 2.943], [6.534, 5.764, 4.215], [2.111, 4.841, 8.975], [3.997, 2.053, 5.732], [8.823, 0.941, 4.038], [3.612, 8.299, 4.258], [0.038, 4.358, 0.755], [6.631, 3.52, 9.356], [5.46, 4.39, 6.457], [9.854, 7.403, 7.804], [2.87, 7.34, 0.37], [4.762, 5.855, 9.732], [6.774, 2.346, 5.302]], "O": [[8.489, 8.765, 3.128], [9.502, 4.712, 8.305], [8.0, 3.483, 3.102], [9.863, 0.126, 7.722], [0.02, 7.16, 0.844], [0.678, 8.611, 5.135], [0.683, 9.333, 9.647], [4.627, 3.536, 3.87], [9.263, 2.908, 5.667], [7.57, 6.088, 9.498], [2.655, 7.564, 6.791], [3.031, 4.777, 1.461], [7.642, 8.884, 5.743], [1.991, 0.671, 4.431], [2.927, 5.432, 4.985], [1.002, 9.244, 2.353], [0.173, 1.984, 2.07], [2.474, 0.93, 10.023], [1.499, 3.404, 4.322], [3.686, 9.784, 2.144], [2.101, 0.965, 7.343], [6.951, 1.177, 8.325], [0.292, 2.48, 9.129], [4.308, 9.673, 6.733], [4.462, 1.779, 8.298], [5.438, 1.496, 0.523], [5.432, 8.568, 9.559], [0.461, 5.904, 5.563], [8.562, 0.284, 1.113], [6.315, 4.86, 1.559], [8.141, 8.772, 9.158], [5.916, 9.753, 3.581]], "Si": [[3.03, 5.598, 0.067], [6.241, 5.847, 5.924], [8.659, 6.143, 8.097], [4.598, 7.538, 0.313], [8.202, 2.46, 4.454], [5.835, 1.996, 9.185], [6.292, 5.042, 10.022], [3.971, 8.177, 5.955], [4.731, 8.845, 2.992], [7.322, 5.027, 2.892], [1.411, 5.093, 4.508], [0.581, 4.142, 9.288], [5.282, 3.096, 5.323], [3.702, 1.071, 7.041], [9.971, 5.796, 1.723], [9.633, 8.9, 8.583]], "Ti": [[2.982, 2.256, 4.093], [1.313, 3.478, 2.139], [3.682, 1.135, 1.094]], "Y": [[7.68, 8.189, 1.14], [6.493, 9.142, 7.689], [3.642, 5.473, 7.244], [8.62, 2.383, 0.745], [4.316, 5.644, 3.137], [7.633, 3.403, 7.175], [8.677, 7.121, 4.653], [0.263, 0.938, 5.763]]}}, "run_times": ["a learned potential's quench at 7 K/ps in LAMMPS, 4 melts to a run, 4 runs (402 atoms): 3,453 to 3,604 s each on 4 vCPUs (Intel Xeon).", "a learned potential's quench of 6 small cells in LAMMPS (78 atoms): 237 s on 4 vCPUs (AMD EPYC).", "r²SCAN relaxation, 6 runs (78 to 83 atoms): 25 to 82 s each on 16 vCPUs (AMD EPYC, Intel Xeon).", "r²SCAN single point, 6 runs (78 to 83 atoms): 7 to 21 s each on 16 vCPUs (AMD EPYC, Intel Xeon).", "HSE06 single point, 6 runs (78 to 83 atoms): 13 to 30 s each on 16 vCPUs (AMD EPYC, Intel Xeon)."]}